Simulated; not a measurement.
{"property": "local vibrational modes of a defect", "host": "wurtzite GaN", "formula": "GaN", "defect": "S on a site of N paired with a vacancy of Ga", "symbol": "S_N–v_Ga", "charge": "-2", "space_group_of_the_host": "P6_3mc", "series": ["Local modes of S on a site of N paired with another defect, in wurtzite GaN", "Local modes of S_N–v_Ga in wurtzite GaN, by charge", "Local modes of S_N–v_Ga(-2) across hosts"], "method": "Every value is calculated by DFT, and not measured, in the plane-wave PAW program VASP 6.6.1, and is in the meta-GGA r²SCAN unless it's under another method's name. The cell has 72 sites, on the lattice of r²SCAN in our DFT code, with one mean-value k-point, a cutoff of 500 eV and the PAW files Ga_d_GW, N_GW_new and S_GW. Its charge has a uniform background, and its forces no correction for that. Each run began with a rough one in PBEsol, from neutral atoms, whose mismatch in charge can set off a BRMIX warning there. The form and spin that it starts from were the lowest at this charge in HSE06, in a search of many sites, shapes and spins in our DFT code, on an earlier build, in which this charge is stable for some Fermi levels. That leaves out states whose carrier spreads into the host's bands. Such a search misses a lower form in about 4% of cases. r²SCAN relaxed that start, and moved the light atom (S#1) by ±0.02 Å along three axes. The other force constants began as the perfect supercell's in r²SCAN, with guessed springs for new bonds. Those that a local mode needs were then calculated, by further moves along it, until at least 95% of it lay along calculated moves. That analysis is by our own code. To compare methods, the screened hybrid HSE06 and the GGAs PBEsol and RPBE were each set to relax the defect in that cell, and to move it there along the highest of those modes, up to three (only the highest of a degenerate set), allowing for a small change in their shape. All keep that one lattice. Each method's own would change its values. There is no dispersion term, spin–orbit coupling, temperature or zero-point expansion of the lattice.", "lab_check": "For modes of heavier atoms, r²SCAN passed a check against 45 measured lines in semiconductors, with none in an oxide. It found no mode for one. Its harmonic values of the rest were 2.0% off on average and 9% at worst, and its changes between defects in one host were 8% off, with the right sign in 269 of the 270 that were over 3%. HSE06 was about 2% off, and PBEsol and RPBE 3 to 4% too low. Over both H and heavier atoms, 45 isotope shifts were 4.6% off. Most of the measured lines were read in abstracts, reviews and tables, and no mode in a gap of the host's bands was among them.", "known_error": "In 95 defects in oxides, nitrides and other crystals with wide gaps, a cell of about twice this size changed local modes by 0.5% on average and 2.6% at most, but for one that relaxed otherwise. A 2×2×2 k-mesh changed those of about 120 defects by 0.2% on average and 3% at most. Harder PAW files at 950 eV changed 115 defects' modes by 0.5% on average and 7% at most. Moving every atom changed three defects' by at most 0.2%. A mode near a band's edge can count as local in one cell and not in another, and one can be missed if it's weakly localised, above all in a gap, or if it lies mostly on a displaced neighbour. Under 1,000 cm⁻¹ HSE06's values, which come from its forces, are now and then rough. ", "definitions": "A local mode here lies outside the perfect crystal's phonon bands (over 1% above their top, or in a gap and 2.5% clear of them), and has at least 30% of its kinetic energy on the light atoms and their neighbours. The defect's other atoms may have modes of their own, which are given apart, and only where they were calculated and lie over 2% above the bands. The point group is that of the atoms within about 3 Å of the defect, to 0.05 Å. Modes that it makes degenerate are given as one, at their mean, since the cell's shape and its k-points can split them, and can lower the point group too. Wavenumbers are harmonic unless they're called anharmonic, and are for each element's commonest isotope. Whether a mode shows in infrared absorption or Raman scattering isn't calculated. A light atom's force constants and own wavenumbers are with every other atom held, along its three principal axes, and aren't lines of a spectrum. Its quartiles are those of the wavenumbers among which its kinetic energy along that axis is shared once all atoms move. Inside the host's bands these are rough, since they rest mostly on the perfect crystal's force constants, and are no sharp lines. A small v is a vacancy.", "structure_in_r²SCAN": {"shape": "One S lies 0.39 Å from a 4-fold site of N, with 3 Ga at 2.24 to 2.26 Å. A 4-fold site of Ga is empty, 1.55 Å from the S.", "point_group": "Cs", "atoms_Å": {"S#1": "0.000 0.000 0.000", "Ga#2": "-0.307 -2.136 0.587", "Ga#3": "-2.008 0.802 0.585", "Ga#4": "-0.285 -0.169 -2.234", "N#5": "3.026 -0.297 -0.187", "N#6": "1.271 2.725 -0.182", "Ga#7": "-0.285 3.450 0.514"}, "largest_force_left_eV/Å": 0.004}, "electrons_in_r²SCAN": {"net_spin_μB": 0, "least_gap_within_one_spin_at_the_k_point_eV": 2.78, "energies_of_other_net_spins_above_it_unrelaxed_eV": {"2 μB": 2.86}}, "top_of_the_host's_phonon_bands_in_r²SCAN": "742 cm⁻¹, from the force constants of a perfect cell of 156 sites. Those lack the long-range field of the longest longitudinal optical waves, which may lie higher, or in a gap. Without that field a gap among the optical bands can also close, and a mode in it then isn't listed.", "local_modes": [{"r²SCAN_wavenumber_cm⁻¹": 404, "degeneracy": 1, "lies": "in the gap between the host's phonon bands, from 342 to 538 cm⁻¹", "motion": "It mainly stretches Ga#2–S#1.", "shares_of_its_kinetic_energy": {"S#1": 0.48, "N#6": 0.13, "Ga#2": 0.09, "N#5": 0.05, "Ga#7": 0.03, "Ga#4": 0.02}, "moves_for_a_longest_of_1": {"S#1": "-0.17 0.83 -0.54", "Ga#2": "-0.05 -0.28 0.08", "Ga#3": "0.08 -0.06 0.01", "Ga#4": "0.04 -0.01 0.13", "N#5": "0.40 -0.25 -0.16", "N#6": "0.02 -0.74 0.28", "Ga#7": "-0.13 0.08 0.05"}, "changes_of_bonds_with_those_moves": {"S#1–Ga#2": 1.21, "S#1–Ga#3": -0.4, "S#1–Ga#4": -0.63}, "direction_of_S#1's_move": "58° from the c axis", "isotopes_in_r²SCAN": [{"change": "³⁴S in place of ³²S at S#1", "wavenumber_cm⁻¹": 400, "shift_cm⁻¹": -3.7}], "by_method_cm⁻¹": {"r²SCAN": 404, "HSE06": 401, "PBEsol": 386, "RPBE": 397}, "methods'_range_as_%_of_their_mean": 4.4}, {"r²SCAN_wavenumber_cm⁻¹": 401, "degeneracy": 1, "lies": "in the gap between the host's phonon bands, from 342 to 538 cm⁻¹", "shares_of_its_kinetic_energy": {"S#1": 0.53, "N#5": 0.11, "Ga#3": 0.08, "Ga#4": 0.05}, "moves_for_a_longest_of_1": {"S#1": "0.56 -0.18 -0.81", "Ga#2": "-0.03 -0.04 0.05", "Ga#3": "-0.24 0.08 0.09", "Ga#4": "0.03 0.03 0.20", "N#5": "-0.53 0.34 0.24", "N#6": "0.00 0.22 -0.08", "Ga#7": "0.05 -0.03 -0.03"}, "changes_of_bonds_with_those_moves": {"S#1–Ga#2": 0.18, "S#1–Ga#3": 1.05, "S#1–Ga#4": -0.95}, "direction_of_S#1's_move": "36° from the c axis", "isotopes_in_r²SCAN": [{"change": "³⁴S in place of ³²S at S#1", "wavenumber_cm⁻¹": 396, "shift_cm⁻¹": -5.4}], "by_method_cm⁻¹": {"r²SCAN": 401, "HSE06": 397, "PBEsol": 383, "RPBE": 394}, "methods'_range_as_%_of_their_mean": 4.5}, {"r²SCAN_wavenumber_cm⁻¹": 393, "degeneracy": 1, "lies": "in the gap between the host's phonon bands, from 342 to 538 cm⁻¹", "shares_of_its_kinetic_energy": {"S#1": 0.32, "N#6": 0.14, "Ga#2": 0.08, "N#5": 0.07, "Ga#7": 0.06, "Ga#3": 0.04}, "moves_for_a_longest_of_1": {"S#1": "-0.39 0.92 0.00", "Ga#2": "-0.05 -0.33 0.06", "Ga#3": "0.21 -0.09 -0.05", "Ga#4": "0.03 -0.05 -0.02", "N#5": "-0.55 0.33 0.22", "N#6": "0.02 0.92 -0.33", "Ga#7": "0.25 -0.15 -0.07"}, "changes_of_bonds_with_those_moves": {"S#1–Ga#2": 1.16, "S#1–Ga#3": -0.91}, "direction_of_S#1's_move": "90° from the c axis", "isotopes_in_r²SCAN": [{"change": "³⁴S in place of ³²S at S#1", "wavenumber_cm⁻¹": 388, "shift_cm⁻¹": -5.3}], "by_method_cm⁻¹": {"r²SCAN": 393, "HSE06": 392, "PBEsol": 377, "RPBE": 385}, "methods'_range_as_%_of_their_mean": 4.0}, {"r²SCAN_wavenumber_cm⁻¹": 364, "degeneracy": 1, "lies": "in the gap between the host's phonon bands, from 342 to 538 cm⁻¹", "shares_of_its_kinetic_energy": {"S#1": 0.43, "Ga#4": 0.17, "Ga#3": 0.11, "Ga#2": 0.09}, "moves_for_a_longest_of_1": {"S#1": "0.76 0.36 0.55", "Ga#2": "-0.07 -0.30 0.02", "Ga#3": "-0.33 0.11 0.04", "Ga#4": "-0.12 -0.07 -0.40", "N#5": "0.13 -0.04 -0.03"}, "changes_of_bonds_with_those_moves": {"S#1–Ga#2": 0.61, "S#1–Ga#3": 0.75, "S#1–Ga#4": 1.08}, "direction_of_S#1's_move": "57° from the c axis", "isotopes_in_r²SCAN": [{"change": "³⁴S in place of ³²S at S#1", "wavenumber_cm⁻¹": 359, "shift_cm⁻¹": -4.5}]}], "light_atoms_in_r²SCAN": [{"atom": "S#1", "neighbours_Å": {"Ga#2": 2.237, "Ga#3": 2.24, "Ga#4": 2.259}, "principal_axes": [{"axis": "-0.25 -0.33 0.91", "force_constant_eV/Å²": 16.2, "own_wavenumber_cm⁻¹": 372, "quartiles_cm⁻¹": [390, 400, 400]}, {"axis": "-0.53 0.83 0.15", "force_constant_eV/Å²": 15.7, "own_wavenumber_cm⁻¹": 365, "quartiles_cm⁻¹": [390, 390, 400]}, {"axis": "0.81 0.44 0.39", "force_constant_eV/Å²": 10.1, "own_wavenumber_cm⁻¹": 294, "quartiles_cm⁻¹": [180, 320, 360]}]}], "bonds_by_method_Å": {"mean from S#1 to Ga#2, Ga#3 and Ga#4": {"r²SCAN": 2.245, "HSE06": 2.249, "PBEsol": 2.255, "RPBE": 2.255}}, "host_crystal": {"primitive_cell_Å": ["3.1839 0.0000 0.0000", "-1.5920 2.7574 0.0000", "0.0000 0.0000 5.1846"], "supercell_matrices": {"72 sites": [[-2, 1, 1], [2, -1, 1], [3, 3, 1]]}}, "run_times": ["r²SCAN relaxation, force constants and local modes, in VASP, in the small cell (71 atoms): 3,022 s on 16 vCPUs (Intel Xeon).", "HSE06 relaxation and displacements, in VASP, in the small cell (71 atoms): 3,116 s on 32 vCPUs (Intel Xeon).", "PBEsol relaxation and displacements, in VASP, in the small cell (71 atoms): 358 s on 16 vCPUs (AMD EPYC).", "RPBE relaxation and displacements, in VASP, in the small cell (71 atoms): 397 s on 16 vCPUs (AMD EPYC).", "r²SCAN single point at another spin, in VASP, in the small cell (71 atoms): 314 s on 16 vCPUs (Intel Xeon)."]}